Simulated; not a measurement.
{"formula": "Ba2YHO3", "space_group": "P4/nmm", "property": "orbital make-up of the electronic states", "method": {"name": "r²SCAN, with Löwdin's projections of the states", "program": "our DFT code", "known_error": "In our tests on 61 crystals, our DFT code and VASP agreed within 0.05 eV on a centre and 1 point on a share nine times in ten, but another choice of orbitals often changes a share by 10 to 60% of itself, and typically moves a centre by 0.1 eV, or by 0.3 for an early metal's d and 0.7 for a metal's p."}, "notes": ["Our DFT code projects the states on free atoms' orbitals, made orthogonal by Löwdin's method, and our own script averages over energy, so counts and shares are approximate.", "A shell's centre is the mean energy of the middle 80% of its filled states, over all its element's atoms, and its marks are the means around their 10% and 90% points. Its count includes its share of the bonds, so a formally empty shell has one too.", "What a shell has below the lowest energy that is counted, as in the 2s bands of N, O and F, is left out, so its count can be short.", "Energies are from the valence-band top, and states are counted down to −12 eV, or −17 for Ba 5p. A shell may have gaps between its marks, so its centre is a mean and needn't be a level. Weight in a distant band can pull a mark far out, and the centre too.", "The shares of the highest filled and the lowest empty state are means over any states that are degenerate with them. Those within 0.3 eV can differ, since a flatter band nearby can outweigh that state.", "The rest of the states lies in shells that aren't named, such as most elements' outer s, or in no orbital, as between the atoms. Most metals' empty p shells aren't projected on, so their neighbours' counts and shares take in part of that weight.", "The empty d shell of Ba is projected on for the shares, and not for the counts.", "The d shells of Ba and Y are wide enough to take in part of the neighbours' states, so their weight in the filled states can be too high.", "These states are calculated without spin–orbit coupling, which would split Ba 5p.", "The remaining notes are on the crystal's structure and ground state.", "The gap in r²SCAN is typically 20 to 30% too narrow, by our tests."], "values": {"filled_shells": {"Ba 5p": {"electrons_per_atom": 5.9, "centre_eV": -11.07, "lower_mark_eV": -11.4, "upper_mark_eV": -10.7}, "Y 4d": {"electrons_per_atom": 1.4, "centre_eV": -1.71, "lower_mark_eV": -4.6, "upper_mark_eV": -0.9}, "O 2p": {"electrons_per_atom": 5.2, "centre_eV": -1.16, "lower_mark_eV": -2.1, "upper_mark_eV": -0.4}, "H 1s": {"electrons_per_atom": 1.6, "centre_eV": -0.73, "lower_mark_eV": -1.9, "upper_mark_eV": -0.1}}, "shares_within_0.3_eV_of_the_valence_band_top_percent": {"O 2p": 54, "H 1s": 31, "Ba 5d": 7, "Y 4d": 1, "the rest": 6}, "shares_within_0.3_eV_of_the_conduction_band_bottom_percent": {"Ba 5d": 92, "O 2p": 4, "Y 4d": 1, "the rest": 4}, "shares_of_the_highest_filled_state_percent": {"O 2p": 53, "H 1s": 35, "Ba 5d": 9, "the rest": 3}, "shares_of_the_lowest_empty_state_percent": {"Ba 5d": 94, "O 2p": 2, "the rest": 4}}, "structure": {"origin_choice": 2, "cell": {"a": 4.371, "c": 13.874}, "sites": [["Ba", "2c", 0.25, 0.25, 0.1004], ["Ba", "2c", 0.25, 0.25, 0.375], ["Y", "2c", 0.25, 0.25, 0.7638], ["O", "2c", 0.25, 0.25, 0.9204], ["O", "4f", 0.75, 0.25, 0.2599], ["H", "2c", 0.25, 0.25, 0.5781]], "relaxed_in": "r²SCAN", "starting_structure": "a guess, made by putting other elements into another crystal's structure, and relaxing or resizing it with learned potentials"}, "ground_state": {"method": "r²SCAN", "program": "our DFT code", "energy_above_hull_meV_per_atom": 0, "magnetic_order": "none"}, "notes_on_the_results": {"notes": ["The highest energy at which Ba 5p holds most of the states is −10.66 eV, and the next band begins 8.00 eV above that."]}, "run_times": {"this_property": ["Our DFT code, r²SCAN single point with density of states, 2 runs (14 atoms, 108 k-points, 676-point k-mesh for the density of states): 13 s each on 16 vCPUs (AMD EPYC).", "Of these, the runs added for the analysis of the shells (methods run: r²SCAN) used 3.5 vCPU-minutes.", "Of these, the runs added for the analysis of the band edges (methods run: r²SCAN) used 3.5 vCPU-minutes.", "A calculation may also rest on runs that weren't added for it."]}}